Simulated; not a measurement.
{"formula": "Sc4MnZn", "space_group": "P-1", "property": "altermagnetism and spin splitting", "method": {"name": "r²SCAN", "program": "dft", "known_error": "Its classing of a given order agreed with a second analysis for all 137 antiferromagnets in our tests, so it is as sure as the calculated order and structure."}, "notes": ["These values belong to the calculated collinear order, which may well not be the real one, and another order would have others.", "The remaining notes are on the crystal's structure and ground state.", "r²SCAN can give a metal moments that are too large, or that the real one lacks, and can choose the wrong order."], "structure": {"cell": {"a": 6.091, "b": 6.104, "c": 7.395, "alpha": 104.81, "beta": 96.78, "gamma": 105.14}, "sites": [["Sc", "2i", 0.0334, 0.3571, 0.3018], ["Sc", "2i", 0.1247, 0.8698, 0.317], ["Sc", "2i", 0.3013, 0.114, 0.0005], ["Sc", "2i", 0.422, 0.3718, 0.6695], ["Mn", "2i", 0.2319, 0.554, 0.9972], ["Zn", "2i", 0.4101, 0.8496, 0.6485]], "relaxed_in": "r²SCAN", "starting_structure": "a guess, made by putting other elements into a known structure and scaling its cell"}, "values": {"is_altermagnet": false, "largest_spin_moment_within_a_sphere_μB": 3.71}, "ground_state": {"method": "r²SCAN", "program": "dft", "energy_above_hull_meV_per_atom": 67, "magnetic_order": "antiferromagnetic"}, "notes_on_the_results": {"notes": ["In the calculated order, spins are parallel out to 6.75 Å, and opposed in all of the Mn–Mn pairs at 7.36 Å and in all at 7.40 Å. The real crystal's pattern can be another.", "It isn't an altermagnet, since a translation takes one spin's atoms to the other's, which makes the two spins' bands the same at every k-point. None of the orders that were searched is one.", "The remaining notes are on the crystal's structure and ground state.", "The crystal's relaxation began in space group C2/c with 12 atoms in the primitive cell, and didn't keep that symmetry."]}}